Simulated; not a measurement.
{"material": "Fm-3m VH₂(110) on I4/mmm Ba₂ZnN₂(110)", "family": "metals on semiconductors and insulators", "design": {"substrate": "Ba2ZnN2", "film": "VH2", "fit": 1}, "method": "One abrupt interface between two stoichiometric slabs in vacuum, at 0 K, with the film strained to the substrate. Indices are on the axes of each space group's standard setting. Each crystal was relaxed beforehand in r²SCAN+rVV10 in VASP. The learned potential PET-MAD ranked its faces and endings, and with D3 chose the arrangement, and but for magnetic metals and some other magnets set the film's thinning and inner displacements and each slab's far face, which DFT holds as they are. r²SCAN+rVV10 in our DFT code (PAW, 480 eV, dipole correction) relaxed up to 6 Å on each side of the interface, and the same atoms of each slab alone, for up to three pairs of endings. The values are those of the pair with the highest work of separation less the cost of its two cuts, which is the potential's less what the bare slabs gain in DFT. Band edges are those of the unstrained bulk crystals in HSE06, plus any spin–orbit shift from r²SCAN in VASP, lined up by the atoms' potentials in each slab's middle, and followed to the interface along any field there.", "check_against_measurements": {"summary": "The barriers were compared with published measurements on 249 pairs, whatever face was measured and with a pair's two barriers related by its measured gap, and were 0.45 eV off for electrons and 0.53 for holes (root mean square), with the largest misses on wide gaps. Their differences between two substrates under one metal beat predicting none, though for electrons only narrowly without the gaps of over 5 eV, but those between two metals on one substrate didn't: they were 0.44 eV off against 0.38, though 70% of those measured at 0.2 eV or more had the right sign. The works were compared with those of 62 pairs, mostly from liquid drops on ceramics or glass and then raised by 28% (the median by which the solid metals' calculated surface energies exceed their liquids' measured surface tensions), and were 0.76 J/m² too high on average, most of all on nitrides, SiC and diamond, and their differences were worse than predicting none (1.04 against 0.54 J/m²). The dipole is unchecked. Where two metals' barriers were calculated to differ by 0.65 eV or more, the measured difference was typically a third of that, so a ranking of metals is the calculation's, and may not hold in real contacts. The 25 electron barriers that were calculated at 0.6 eV or less, with 1.5 eV or more for holes, were 0.5 eV too low on average. About a fifth of the library was added after this comparison: most of its magnets, ordered alloys and semimetals, every crystal of over 24 atoms, and those with Pr, Nd or a noble gas. Eleven electron barriers with those metals, seven of them Cr's, were then 0.77 eV off, or 0.43 without Cr on BN, which was 2.2 eV too low. Three more were stopped unfinished.", "properties": {"electron barrier": {"bar": "missed, with an error in a change of substrate of 0.63 eV, against a bar of 0.40 and 1.31 for predicting no change", "least_change_taken_as_resolved": "0.65 eV"}, "hole barrier": {"bar": "missed, with an error in a change of substrate of 0.80 eV, against a bar of 0.40 and 1.71 for predicting no change", "least_change_taken_as_resolved": "0.8 eV"}}, "failed": {"a barrier's change between two metals on one substrate": "an error of 0.44 eV, against a bar of 0.40 and 0.38 for predicting no change", "work of separation": "an error in a change of 1.04 J/m², against a bar of 0.45 and 0.54 for predicting no change"}}, "known_limit": "Against measurements of liquid metals on crystals with a gap, this method's works of separation did worse than predicting no change. They are those of ideal, clean faces, and can be many times the measured ones, above all on diamond, SiC and nitrides. Our DFT code often warns that a k-mesh, which is shifted off Γ, lacks the crystal's symmetry. For 107 bulk crystals with that warning, the HSE06 gaps were within 0.1 eV of VASP's. Its effect on the slabs is untested.", "warnings": ["VH₂ is taken to have no magnetic order, and so has no spin here, whether or not r²SCAN would give it a moment.", "Nothing tests how far the two crystals would react in time, or whether this interface could be grown. Other faces, endings or oxygen contents can give very different values."], "caution": "Some of these results are doubtful; see the notes after them.", "substrate": {"formula": "Ba2ZnN2", "space_group": "I4/mmm", "lattice_lengths_A": [4.146, 4.146, 12.914], "face": "(110)", "cells_in_the_ending": 1, "outer_planes_before_relaxing": "Ba₂ZnN₂, Ba₂ZnN₂ at 2.9 Å", "on_the_relaxed_bare_face": "each element's outermost atom lies at a depth of 0.0 Å for Ba, 0.0 Å for Zn and 0.1 Å for N", "hse06_gap_eV": 1.18, "r2scan_rvv10_gap_without_spin_orbit_coupling_eV": 0.67, "spin_orbit_coupling_included": true, "bare_ionisation_energy_eV": 3.3, "bare_electron_affinity_eV": 2.12}, "film": {"formula": "VH2", "space_group": "Fm-3m", "lattice_lengths_A": [4.182, 4.182, 4.182], "face": "(110)", "cells_in_the_ending": 1, "outer_planes_before_relaxing": "VH₂, VH₂ at 1.5 Å, VH₂ at 3.0 Å", "on_the_relaxed_bare_face": "each element's outermost atom lies at a depth of 0.0 Å for H and 0.4 Å for V", "note": "The lattice lengths are the unstrained crystal's, and the bare levels the strained film's.", "bare_work_function_eV": 4.0}, "fit": "6 cells of VH₂(110) on 2 of Ba₂ZnN₂(110), with [1-10] along [1-10], in 75.7 Å² and 206 atoms; the film is strained by +2.9% and −0.9% in the plane and −0.8% along its normal", "values": {"electron_barrier_eV": -0.11, "hole_barrier_eV": 1.29, "work_of_separation_J_per_m2": 1.64, "shortest_distance_across_A": 1.74, "interface_dipole_eV": 1.99}, "standard_errors": {"electron_barrier_eV": 0.2, "hole_barrier_eV": 0.2, "interface_dipole_eV": 0.2}, "definitions": {"electron_barrier_eV": "The substrate's conduction edge less the Fermi level.", "hole_barrier_eV": "The Fermi level less the substrate's valence edge.", "work_of_separation_J_per_m2": "The energy to part the interface into two relaxed slabs, with the film still strained.", "shortest_distance_across_A": "The shortest distance between an atom of the substrate and one of the film.", "interface_dipole_eV": "How far joining raises the film's levels against the substrate's, from where a common vacuum level puts them.", "standard_errors": "Rough allowances for tied endings, a field in a slab, charge in r²SCAN's bands or a semimetal's gap on the k-mesh. They aren't statistical, and leave out the method's own error."}, "search": ["the learned potential PET-MAD, with D3's dispersion, relaxed 32 placings, and has a work of separation of 1.80 J/m² for this one", "Ba₂ZnN₂ ends, before relaxing and in one cell of its face, in Ba₂ZnN₂, Ba₂ZnN₂ at 2.9 Å", "VH₂ ends, before relaxing and in one cell of its face, in VH₂, VH₂ at 1.5 Å, VH₂ at 3.0 Å"], "other_endings": [], "bonding": "shortest distance across 1.74 Å (V–N, the film's atom first); contacts within 1.17 times their covalent radii and 0.7 Å of both atoms' shortest: V–N 4.0 per nm² at 1.74–1.87 Å, H–Ba 5.3 per nm² at 2.64–2.84 Å, V–Ba 4.0 per nm² at 3.13–3.20 Å", "structure": {"cell_A": [[5.863, 0.0, 0.0], [0.0, 12.914, 0.0], [0.0, 0.0, 44.8]], "symbols": "Ba Ba Zn N N Ba Ba Zn N N Ba Ba Zn N N Ba Ba Zn N N Ba Ba Zn N N Ba Ba Zn N N Ba Ba Zn N N Ba Ba Zn N N Ba Ba Zn N N Ba Ba Zn N N Ba Ba Zn N N Ba Ba Zn N N Ba Ba Zn N N Ba Ba Zn N N Ba Ba Zn N N Ba Ba Zn N N V H H V H H V H H V H H V H H V H H V H H V H H V H H V H H V H H V H H V H H V H H V H H V H H V H H V H H V H H V H H V H H V H H V H H V H H V H H V H H V H H V H H V H H V H H V H H V H H V H H V H H V H H V H H V H H V H H V H H V H H V H H V H H", "substrate_atoms": 80, "positions_from_the_learned_potential_A": [[2.93, 4.37, 6.51], [0.0, 2.09, 6.51], [2.92, 12.91, 6.53], [2.93, 1.81, 6.64], [5.84, 4.64, 6.65], [5.86, 4.46, 9.42], [2.93, 2.0, 9.42], [5.86, 0.0, 9.33], [5.86, 1.82, 9.32], [2.92, 4.64, 9.32], [2.93, 4.45, 12.34], [5.86, 2.01, 12.34], [2.93, 0.0, 12.34], [2.93, 1.82, 12.34], [0.0, 4.63, 12.34], [0.0, 4.45, 15.27], [2.93, 2.01, 15.27], [0.0, 0.0, 15.27], [0.0, 1.82, 15.27], [2.93, 4.63, 15.27], [2.93, 4.45, 18.2], [5.86, 2.01, 18.2], [2.93, 0.0, 18.2], [2.93, 1.82, 18.2], [0.0, 4.63, 18.2], [0.0, 4.45, 21.13], [2.93, 2.01, 21.13], [0.0, 0.0, 21.13], [0.0, 1.82, 21.13], [2.93, 4.63, 21.13], [2.94, 4.43, 23.94], [0.01, 2.09, 23.91], [2.94, 12.89, 24.14], [2.96, 1.79, 24.06], [5.82, 4.76, 24.1], [0.02, 4.43, 26.92], [2.93, 1.81, 26.93], [0.03, 0.3, 26.99], [0.12, 1.97, 26.47], [2.96, 4.36, 27.67], [0.0, 10.82, 6.51], [2.93, 8.55, 6.51], [5.85, 6.45, 6.53], [5.86, 8.27, 6.64], [2.91, 11.09, 6.65], [2.93, 10.92, 9.42], [5.86, 8.46, 9.42], [2.93, 6.46, 9.33], [2.93, 8.28, 9.32], [5.85, 11.09, 9.32], [0.0, 10.91, 12.34], [2.93, 8.46, 12.34], [0.0, 6.46, 12.34], [0.0, 8.28, 12.34], [2.93, 11.09, 12.34], [2.93, 10.91, 15.27], [5.86, 8.46, 15.27], [2.93, 6.46, 15.27], [2.93, 8.28, 15.27], [0.0, 11.09, 15.27], [0.0, 10.91, 18.2], [2.93, 8.46, 18.2], [0.0, 6.46, 18.2], [0.0, 8.28, 18.2], [2.93, 11.09, 18.2], [2.93, 10.91, 21.13], [5.86, 8.46, 21.13], [2.93, 6.46, 21.13], [2.93, 8.28, 21.13], [0.0, 11.09, 21.13], [0.0, 11.0, 23.99], [2.94, 8.45, 24.0], [5.86, 6.58, 24.23], [5.85, 8.44, 24.32], [2.91, 11.06, 24.35], [2.95, 10.91, 27.09], [0.02, 8.53, 27.02], [2.88, 6.33, 26.82], [2.99, 8.25, 27.63], [5.78, 11.45, 27.58], [3.14, 12.38, 37.84], [4.61, 11.36, 38.29], [4.61, 9.1, 38.29], [4.6, 10.24, 36.82], [3.14, 9.28, 36.67], [3.14, 11.19, 36.67], [3.13, 12.39, 35.3], [4.6, 11.29, 35.3], [4.6, 9.18, 35.3], [4.6, 10.24, 33.85], [3.14, 9.16, 33.85], [3.14, 11.31, 33.85], [3.13, 12.4, 32.43], [4.63, 11.31, 32.39], [4.58, 9.16, 32.42], [4.6, 10.21, 30.87], [3.11, 9.14, 30.92], [3.15, 11.16, 31.13], [2.79, 12.41, 29.98], [4.19, 11.25, 29.47], [4.61, 9.16, 29.41], [3.14, 8.08, 37.84], [4.61, 7.05, 38.29], [4.61, 4.8, 38.29], [4.6, 5.93, 36.82], [3.14, 4.97, 36.67], [3.14, 6.89, 36.67], [3.13, 8.08, 35.3], [4.6, 6.98, 35.3], [4.6, 4.88, 35.3], [4.6, 5.93, 33.85], [3.14, 4.86, 33.85], [3.14, 7.01, 33.85], [3.12, 8.09, 32.41], [4.56, 7.0, 32.42], [4.56, 4.87, 32.41], [4.55, 5.96, 30.89], [3.12, 4.87, 30.96], [3.11, 7.05, 30.92], [3.0, 8.1, 29.34], [4.63, 6.99, 29.36], [4.65, 4.92, 29.42], [3.14, 3.77, 37.84], [4.61, 2.75, 38.29], [4.61, 0.5, 38.29], [4.6, 1.63, 36.82], [3.14, 0.67, 36.67], [3.14, 2.58, 36.67], [3.13, 3.78, 35.3], [4.6, 2.68, 35.3], [4.6, 0.57, 35.3], [4.6, 1.63, 33.85], [3.14, 0.55, 33.85], [3.14, 2.7, 33.85], [3.12, 3.75, 32.38], [4.57, 2.68, 32.38], [4.63, 0.57, 32.37], [4.61, 1.65, 30.83], [3.18, 0.71, 31.1], [3.09, 2.73, 30.87], [2.97, 4.0, 29.34], [4.53, 2.75, 29.33], [4.35, 0.38, 29.36], [0.21, 12.38, 37.84], [1.68, 11.36, 38.29], [1.67, 9.1, 38.29], [1.67, 10.24, 36.82], [0.2, 9.28, 36.67], [0.2, 11.19, 36.67], [0.2, 12.39, 35.3], [1.67, 11.29, 35.3], [1.67, 9.18, 35.3], [1.67, 10.24, 33.85], [0.2, 9.16, 33.85], [0.2, 11.31, 33.85], [0.2, 12.41, 32.33], [1.65, 11.3, 32.41], [1.69, 9.17, 32.41], [1.68, 10.24, 30.9], [0.22, 9.32, 31.16], [0.17, 11.29, 30.92], [5.77, 12.02, 29.27], [1.65, 11.19, 29.37], [1.47, 9.11, 29.48], [0.21, 8.08, 37.84], [1.68, 7.05, 38.29], [1.67, 4.8, 38.29], [1.67, 5.93, 36.82], [0.2, 4.97, 36.67], [0.2, 6.89, 36.67], [0.2, 8.08, 35.3], [1.67, 6.98, 35.3], [1.67, 4.88, 35.3], [1.67, 5.93, 33.85], [0.2, 4.86, 33.85], [0.2, 7.01, 33.85], [0.19, 8.08, 32.43], [1.7, 7.0, 32.42], [1.7, 4.85, 32.41], [1.72, 5.93, 30.93], [0.2, 5.03, 31.14], [0.22, 6.8, 31.16], [0.03, 8.06, 30.06], [1.46, 7.03, 29.45], [1.39, 4.89, 29.5], [0.21, 3.77, 37.84], [1.68, 2.75, 38.29], [1.67, 0.5, 38.29], [1.67, 1.63, 36.82], [0.2, 0.67, 36.67], [0.2, 2.58, 36.67], [0.2, 3.78, 35.3], [1.67, 2.68, 35.3], [1.67, 0.57, 35.3], [1.67, 1.63, 33.85], [0.2, 0.55, 33.85], [0.2, 2.7, 33.85], [0.19, 3.78, 32.4], [1.69, 2.67, 32.37], [1.66, 0.58, 32.37], [1.69, 1.58, 30.77], [0.15, 0.49, 30.78], [0.25, 2.49, 31.12], [0.0, 3.76, 30.03], [1.51, 2.81, 29.37], [1.61, 0.54, 29.2]], "relaxed_positions_A": [[2.93, 4.37, 6.51], [0.0, 2.09, 6.51], [2.92, 12.91, 6.53], [2.93, 1.81, 6.64], [5.84, 4.64, 6.65], [5.86, 4.46, 9.42], [2.93, 2.0, 9.42], [5.86, 0.0, 9.33], [5.86, 1.82, 9.32], [2.92, 4.64, 9.32], [2.93, 4.45, 12.34], [5.86, 2.01, 12.34], [2.93, 0.0, 12.34], [2.93, 1.82, 12.34], [0.0, 4.63, 12.34], [0.0, 4.45, 15.27], [2.93, 2.01, 15.27], [0.0, 0.0, 15.27], [0.0, 1.82, 15.27], [2.93, 4.63, 15.27], [2.93, 4.45, 18.2], [5.86, 2.01, 18.2], [2.93, 0.0, 18.2], [2.93, 1.82, 18.2], [0.0, 4.63, 18.2], [0.0, 4.45, 21.13], [2.93, 2.01, 21.13], [0.0, 0.0, 21.13], [0.0, 1.82, 21.13], [2.93, 4.63, 21.13], [2.93, 4.45, 24.02], [0.01, 2.09, 23.91], [2.95, 12.88, 24.12], [2.96, 1.78, 23.98], [5.82, 4.77, 24.03], [0.03, 4.47, 26.92], [2.98, 1.75, 26.97], [0.07, 0.31, 26.92], [0.06, 2.02, 26.48], [3.04, 4.33, 27.58], [0.0, 10.82, 6.51], [2.93, 8.55, 6.51], [5.85, 6.45, 6.53], [5.86, 8.27, 6.64], [2.91, 11.09, 6.65], [2.93, 10.92, 9.42], [5.86, 8.46, 9.42], [2.93, 6.46, 9.33], [2.93, 8.28, 9.32], [5.85, 11.09, 9.32], [0.0, 10.91, 12.34], [2.93, 8.46, 12.34], [0.0, 6.46, 12.34], [0.0, 8.28, 12.34], [2.93, 11.09, 12.34], [2.93, 10.91, 15.27], [5.86, 8.46, 15.27], [2.93, 6.46, 15.27], [2.93, 8.28, 15.27], [0.0, 11.09, 15.27], [0.0, 10.91, 18.2], [2.93, 8.46, 18.2], [0.0, 6.46, 18.2], [0.0, 8.28, 18.2], [2.93, 11.09, 18.2], [2.93, 10.91, 21.13], [5.86, 8.46, 21.13], [2.93, 6.46, 21.13], [2.93, 8.28, 21.13], [0.0, 11.09, 21.13], [0.02, 11.03, 24.03], [2.95, 8.42, 24.05], [5.87, 6.59, 24.19], [5.86, 8.45, 24.27], [2.94, 11.05, 24.31], [3.0, 10.9, 27.14], [0.07, 8.57, 26.98], [2.87, 6.32, 26.86], [3.11, 8.24, 27.57], [5.96, 11.45, 27.5], [3.06, 12.39, 37.84], [4.53, 11.36, 38.3], [4.53, 9.11, 38.3], [4.52, 10.24, 36.82], [3.06, 9.28, 36.67], [3.06, 11.19, 36.67], [3.06, 12.39, 35.3], [4.52, 11.29, 35.3], [4.52, 9.19, 35.3], [4.53, 10.24, 33.85], [3.06, 9.16, 33.85], [3.06, 11.32, 33.85], [3.06, 12.39, 32.41], [4.54, 11.31, 32.39], [4.5, 9.17, 32.4], [4.51, 10.23, 30.87], [3.06, 9.16, 30.88], [3.06, 11.2, 31.08], [3.04, 12.48, 29.92], [4.34, 11.3, 29.42], [4.61, 9.16, 29.41], [3.06, 8.08, 37.84], [4.53, 7.06, 38.3], [4.53, 4.8, 38.3], [4.52, 5.93, 36.82], [3.06, 4.98, 36.67], [3.06, 6.89, 36.67], [3.06, 8.09, 35.3], [4.52, 6.99, 35.3], [4.52, 4.88, 35.3], [4.53, 5.93, 33.85], [3.06, 4.86, 33.85], [3.06, 7.01, 33.85], [3.06, 8.07, 32.37], [4.51, 7.0, 32.4], [4.51, 4.87, 32.39], [4.5, 5.95, 30.86], [3.06, 4.89, 30.9], [3.06, 7.0, 30.88], [3.07, 8.1, 29.32], [4.62, 7.02, 29.37], [4.62, 4.88, 29.43], [3.06, 3.78, 37.84], [4.53, 2.75, 38.3], [4.53, 0.5, 38.3], [4.52, 1.63, 36.82], [3.06, 0.67, 36.67], [3.06, 2.59, 36.67], [3.06, 3.78, 35.3], [4.52, 2.68, 35.3], [4.52, 0.58, 35.3], [4.53, 1.63, 33.85], [3.06, 0.55, 33.85], [3.06, 2.71, 33.85], [3.06, 3.78, 32.36], [4.49, 2.67, 32.36], [4.55, 0.58, 32.36], [4.51, 1.61, 30.79], [3.05, 0.74, 31.14], [3.05, 2.73, 30.84], [3.02, 3.98, 29.29], [4.52, 2.76, 29.31], [4.46, 0.49, 29.24], [0.13, 12.39, 37.84], [1.6, 11.36, 38.3], [1.6, 9.11, 38.3], [1.59, 10.24, 36.82], [0.13, 9.28, 36.67], [0.13, 11.19, 36.67], [0.13, 12.39, 35.3], [1.59, 11.29, 35.3], [1.59, 9.19, 35.3], [1.59, 10.24, 33.85], [0.13, 9.16, 33.85], [0.13, 11.32, 33.85], [0.13, 12.4, 32.34], [1.57, 11.31, 32.39], [1.62, 9.18, 32.4], [1.61, 10.23, 30.86], [0.13, 9.37, 31.15], [0.13, 11.29, 30.87], [5.95, 12.12, 29.25], [1.73, 11.31, 29.42], [1.53, 9.16, 29.4], [0.13, 8.08, 37.84], [1.6, 7.06, 38.3], [1.6, 4.8, 38.3], [1.59, 5.93, 36.82], [0.13, 4.98, 36.67], [0.13, 6.89, 36.67], [0.13, 8.09, 35.3], [1.59, 6.99, 35.3], [1.59, 4.88, 35.3], [1.59, 5.93, 33.85], [0.13, 4.86, 33.85], [0.13, 7.01, 33.85], [0.13, 8.1, 32.4], [1.62, 7.0, 32.4], [1.61, 4.87, 32.39], [1.62, 5.95, 30.87], [0.13, 5.03, 31.11], [0.13, 6.8, 31.18], [0.13, 8.06, 30.06], [1.51, 7.02, 29.37], [1.44, 4.87, 29.44], [0.13, 3.78, 37.84], [1.6, 2.75, 38.3], [1.6, 0.5, 38.3], [1.59, 1.63, 36.82], [0.13, 0.67, 36.67], [0.13, 2.59, 36.67], [0.13, 3.78, 35.3], [1.59, 2.68, 35.3], [1.59, 0.58, 35.3], [1.59, 1.63, 33.85], [0.13, 0.55, 33.85], [0.13, 2.71, 33.85], [0.13, 3.77, 32.38], [1.63, 2.67, 32.36], [1.57, 0.58, 32.36], [1.59, 1.61, 30.8], [0.12, 0.51, 30.77], [0.12, 2.47, 31.12], [0.09, 3.73, 30.01], [1.54, 2.76, 29.32], [1.62, 0.49, 29.24]], "largest_force_eV_per_A": 0.071}, "notes_on_the_results": {"warnings": ["The Fermi level has reached r²SCAN's own conduction band, whose carriers hold it back, so the barriers are less sure. The edges are read just behind the relaxed atoms.", "A negative barrier's size isn't reliable, since the edges were corrected after the charge had settled, and the k-mesh misses the band's extremum. It means that there is little or no barrier, and that the other is about the gap."]}, "run_times": ["structure search with the learned potential PET-MAD and D3 (206 atoms): 525 s on 16 vCPUs (AMD EPYC).", "r²SCAN+rVV10 potentials and edges of a bulk crystal in our DFT code (5 atoms): 5 s on 16 vCPUs (AMD EPYC).", "HSE06 band edges of a bulk crystal in our DFT code (5 atoms): 9 s on 16 vCPUs (Intel Xeon).", "r²SCAN+rVV10 relaxation of a slab in our DFT code, 3 runs (80 to 206 atoms): 121 to 1,463 s each on 16 vCPUs (Intel Xeon).", "r²SCAN+rVV10 single point of a slab in our DFT code (206 atoms): 199 s on 60 vCPUs (AMD EPYC).", "r²SCAN+rVV10 single point of a slab in our DFT code, 2 runs (80 to 126 atoms): 121 to 199 s each on 16 vCPUs (Intel Xeon)."]}